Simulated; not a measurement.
{"formula": "Ba20Ru11IrO48", "space_group": "Pm", "property": "effective masses", "method": {"name": "r²SCAN without spin–orbit coupling or phonons, as the bare bands' conductivity masses, averaged over each edge's carriers at 300 K", "program": "The DFT code and BoltzTraP2 26.3.1"}, "notes": ["A carrier's mass is the harmonic mean over directions.", "The distance to the next band is the least at one k-point, among the states within 0.1 eV of the edge.", "A density-of-states mass is that of one band with both spins which would hold as many carriers.", "Spin–orbit coupling on its heavy atoms can change the masses markedly.", "The moments are held in their order, which a real crystal may have lost at 300 K. Another order, even of nearly the same energy, can halve or double a heavy mass.", "Values are capped at 50 mₑ. A heavier mass is only rough, and the interpolation's noise can make it far too light.", "Coordinates of k are in the reciprocal axes of the conventional cell.", "The remaining notes are on the crystal's structure and ground state.", "The magnetic orders were compared without spin–orbit coupling, which is strong on Ru, and can change which is lowest.", "r²SCAN can choose the wrong magnetic order, or give one to a crystal that really has none."], "caution": "Some of these results are doubtful; see the notes after them.", "values": {"electron_mass_mₑ": "over 50", "electron_masses_by_direction_mₑ": {"along b": "over 50", "along a": "over 50", "along c": "over 50"}, "electron_density_of_states_mass_mₑ": 9.2, "effective_density_of_conduction_states_at_300_K_per_cm3": 7e+20, "conduction_bottom_at": "zone-boundary point k = (0, 0.5, 0)", "distance_to_the_next_conduction_band_of_its_spin_eV": 0.09, "distance_to_the_conduction_bottom_of_the_other_spin_eV": 0.06, "hole_mass_mₑ": 11, "hole_masses_by_direction_mₑ": {"along b": 3.9, "along a": "over 50", "along c": "over 50"}, "hole_density_of_states_mass_mₑ": 5.8, "effective_density_of_valence_states_at_300_K_per_cm3": 3.5e+20, "valence_top_at": "zone-boundary point k = (0.5, 0, −0.5)", "distance_to_the_next_valence_band_of_its_spin_eV": 0.01, "distance_to_the_valence_top_of_the_other_spin_eV": 0.01}, "structure": {"cell": {"a": 10.917, "b": 5.89, "c": 19.745, "beta": 90.06}, "sites": [["Ba", "1a", 0, 0, 0], ["Ba", "1a", 0.0127, 0, 0.6238], ["Ba", "1a", 0.1524, 0, 0.4306], ["Ba", "1a", 0.1716, 0, 0.8277], ["Ba", "1a", 0.3105, 0, 0.2241], ["Ba", "1a", 0.4992, 0, 0.0086], ["Ba", "1a", 0.5127, 0, 0.3849], ["Ba", "1a", 0.6526, 0, 0.5778], ["Ba", "1a", 0.6704, 0, 0.1805], ["Ba", "1a", 0.8101, 0, 0.7846], ["Ba", "1b", 0.0848, 0.5, 0.2844], ["Ba", "1b", 0.2223, 0.5, 0.6812], ["Ba", "1b", 0.2439, 0.5, 0.0786], ["Ba", "1b", 0.3816, 0.5, 0.8847], ["Ba", "1b", 0.3953, 0.5, 0.5096], ["Ba", "1b", 0.5844, 0.5, 0.724], ["Ba", "1b", 0.7219, 0.5, 0.3277], ["Ba", "1b", 0.7423, 0.5, 0.9307], ["Ba", "1b", 0.8816, 0.5, 0.1236], ["Ba", "1b", 0.8961, 0.5, 0.4994], ["Ru", "1a", 0.3184, 0, 0.5817], ["Ru", "1a", 0.4134, 0, 0.6971], ["Ru", "1a", 0.5035, 0, 0.8242], ["Ru", "1a", 0.8188, 0, 0.4268], ["Ru", "1a", 0.9133, 0, 0.3113], ["Ru", "1a", 1.0033, 0, 0.1843], ["Ru", "1b", 0.0762, 0.5, 0.9272], ["Ru", "1b", 0.3913, 0.5, 0.3249], ["Ru", "1b", 0.5743, 0.5, 0.0818], ["Ru", "1b", 0.8908, 0.5, 0.6845], ["Ru", "1b", 0.9812, 0.5, 0.8117], ["Ir", "1b", 0.4811, 0.5, 0.1962], ["O", "1a", 0.0887, 0, 0.2772], ["O", "1a", 0.2334, 0, 0.6742], ["O", "1a", 0.388, 0, 0.8944], ["O", "1a", 0.4151, 0, 0.5021], ["O", "1a", 0.5888, 0, 0.7313], ["O", "1a", 0.7334, 0, 0.3343], ["O", "1a", 0.8878, 0, 0.1139], ["O", "1a", 0.9158, 0, 0.5064], ["O", "1b", 0.1611, 0.5, 0.8345], ["O", "1b", 0.3073, 0.5, 0.2298], ["O", "1b", 0.4795, 0.5, 1.0018], ["O", "1b", 0.5057, 0.5, 0.3956], ["O", "1b", 0.6609, 0.5, 0.1746], ["O", "1b", 0.8057, 0.5, 0.7775], ["O", "1b", 0.979, 0.5, 0.0065], ["O", "1b", 1.0059, 0.5, 0.6141], ["O", "2c", 0.1005, 0.2336, 0.1494], ["O", "2c", 0.1803, 0.2709, 0.9595], ["O", "2c", 0.2143, 0.2294, 0.5495], ["O", "2c", 0.2927, 0.2667, 0.3587], ["O", "2c", 0.3896, 0.2241, 0.7707], ["O", "2c", 0.4401, 0.234, 0.6248], ["O", "2c", 0.4557, 0.2594, 0.1231], ["O", "2c", 0.5036, 0.2741, 0.2712], ["O", "2c", 0.6008, 0.2332, 0.8592], ["O", "2c", 0.6793, 0.2724, 0.0495], ["O", "2c", 0.7149, 0.2294, 0.4591], ["O", "2c", 0.7934, 0.2666, 0.6497], ["O", "2c", 0.8896, 0.2241, 0.2377], ["O", "2c", 0.9402, 0.2341, 0.3836], ["O", "2c", 0.9547, 0.2659, 0.8839], ["O", "2c", 1.0049, 0.276, 0.738]], "relaxed_in": "r²SCAN", "starting_structure": "a guess, made by putting other elements into another crystal's structure, and relaxing or resizing it with learned potentials"}, "ground_state": {"method": "r²SCAN", "program": "dft", "energy_above_hull_meV_per_atom": 0, "magnetic_order": "ferrimagnetic"}, "notes_on_the_results": {"notes": ["Electrons, whose edge lies at the zone-boundary point k = (0, 0.5, 0): 150 mₑ along b, 470 along a and 45000 along c, with a harmonic mean of 340. Their density-of-states mass, that of one band with both spins which would hold as many carriers as all their valleys do, is 9.21 mₑ. At the edge's own wavevector, the next band of its spin lies 0.19 eV higher. Among the states within 0.1 eV of the edge, that vertical distance falls to about 0.09 eV. The other spin's edge lies about 0.06 eV higher.", "Holes, whose edge lies at the zone-boundary point k = (0.5, 0, −0.5): 3.87 mₑ along b, 81 along a and 4700 along c, with a harmonic mean of 11.1. Their density-of-states mass, that of one band with both spins which would hold as many carriers as all their valleys do, is 5.81 mₑ. At the edge's own wavevector, the next band of its spin lies 0.01 eV lower. Among the states within 0.1 eV of the edge, that vertical distance is no smaller. The other spin's edge lies about 0.01 eV lower.", "HSE06 puts the conduction bottom at zone-boundary point k = (0, 0, 0.5), so the electrons' masses may differ from these.", "The gap of these bands, 0.29 eV, is well under HSE06's, 1.53, but HSE06 can overstate the gaps of such compounds, so either may be the nearer.", "The real crystal may be a metal, without these band edges.", "The remaining notes are on the crystal's structure and ground state.", "The ground state's band edges weren't searched for again with spin–orbit coupling, so its gap with that may be too wide.", "Without a U, the gap in r²SCAN of a compound with moments on an open d shell can be several times too narrow."], "on_the_method": {"known_error": "We have no test on magnets or on bands as narrow as its electrons' and holes', whose masses depend strongly on the functional, and whose real carriers often hop as small polarons."}}, "run_times": {"this_property": ["r²SCAN single point with band energies, 6 runs (80 atoms, 40 k-points, spin-polarised): from 6.7 min (bands at 18 k-points) to 53 min (bands at 160 k-points) on 16 vCPUs (Intel Xeon), summing to 2.7 h.", "BoltzTraP2, band interpolation and Boltzmann transport (80 atoms, 27 bands, 35 irreducible k-points): 5 s on 4 vCPUs (AMD EPYC).", "Together these used 44 vCPU-hours."]}}